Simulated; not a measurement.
{"property": "segregation of a dopant, solute or vacancy to a planar fault", "host": "Al3Sc", "host_structure": "L1₂", "fault": "antiphase boundary on (1 1 1), with a shift of 1/2[1 -1 0]", "guest": "Ta on a site of Sc", "series": ["Guests on sites of Sc at the antiphase boundary on (1 1 1), with a shift of 1/2[1 -1 0] in L1₂ Al3Sc"], "definition": "A segregation energy is that of the cell with the guest at a site, less that with it at the reference, 10.6 Å from the fault's middle. A negative one means that the fault binds the guest.", "method": "r²SCAN in VASP 6.6.1, with plane waves and PAW, in a fixed periodic cell of 120 sites, in which the faults lie 24 Å apart and the guest 10.0 Å from its images. The learned potential PET-MAD, which knows no charge, relaxed 15 starts, with the guest or its neighbours pushed off each site. r²SCAN relaxed every atom, from each ideal site, with no shake to break a start's symmetry. It took the PAW files Sc_sv, Al and Ta_sv_GW, and our own optimiser moved the atoms. Any Bader charges are critic2's, on VASP's grid, and any moments are within the PAW spheres. The plane waves had a cutoff of 360 eV, with Gaussian smearing of 0.2 eV, and energies are taken to zero width. It was relaxed on 3×3×1 k-points, and its energy is on 7×7×2. Each final structure was run with and without spin, on the coarser mesh, and the lower state kept. PBEsol and RPBE repeated the main sites as single points on r²SCAN's structures, at 360 and 360 eV. The structures were scaled by 0.997 for PBEsol and 1.012 for RPBE, which brings the pure host to that functional's own volume. There is no spin–orbit coupling, and no vibration or temperature. Neighbours are listed out to 3.52 Å, or to 1.22 times the nearest one's distance if that is more. The clean fault's and the perfect crystal's values are from smaller cells, with their own meshes and cutoffs.", "known_errors": "These segregation energies haven't been checked against measurements. Wider or longer cells, or denser k-meshes, moved the energies of ten substitutional solutes in nonmagnetic elemental metals by 0.005 eV (5%) on average, and at most by 0.02. Larger cells weren't tried in compounds. A search with three times the starts and no symmetry changed one of 13 cases drawn at random, none of them an interstitial, by over 0.01 eV. That was Ni in TiN, by 0.06, which can leave its site in several directions. A metal's expansion is an estimate, corrected by the finer mesh's stress and a guessed stiffness, and can differ by 0.05 Å from its relaxed structure's. Any checks and tests that are quoted were made in another program, our DFT code, on like cells. On six nonmagnetic solutes in metals, the two programs' segregation energies differed on average by 0.005 eV (6%) in r²SCAN, and 0.006 (9%) in PBEsol and RPBE.", "doubts": ["Some of these results are doubtful; see the notes after them."], "segregation_energy_on_the_site_nearest_the_fault's_middle_eV": {"r2SCAN": -0.492, "PBEsol": -0.467, "RPBE": -0.443}, "agreement": "The methods agree on the sign. They span 0.049, or 10% of their mean size.", "sites": [{"height_ang": -1.25, "segregation_energy_eV": {"r2SCAN": -0.492, "PBEsol": -0.467, "RPBE": -0.443}, "r2SCAN": {"without_the_guest": {"neighbours_ang": "1 Al at 2.818, 2 Al at 2.831, 4 Al at 2.893, 2 Al at 2.900, 2 Al at 3.034, 1 Sc at 3.127"}, "neighbours_ang": "1 Al at 2.731, 2 Al at 2.760, 2 Al at 2.850, 2 Al at 2.861, 2 Al at 2.869, 2 Al at 3.033, 1 Sc at 3.143", "move_off_the_site_ang": 0.07, "bader_charge_e": -0.8, "segregation_on_the_coarser_mesh_eV": -0.492}}, {"height_ang": -3.52, "segregation_energy_eV": {"r2SCAN": -0.08, "PBEsol": -0.093, "RPBE": -0.083}, "r2SCAN": {"without_the_guest": {"neighbours_ang": "6 Al at 2.889, 3 Al at 2.907, 1 Al at 2.929, 2 Al at 2.984"}, "neighbours_ang": "1 Al at 2.826, 2 Al at 2.831, 6 Al at 2.859, 1 Al at 2.904, 2 Al at 2.974", "move_off_the_site_ang": 0.06, "bader_charge_e": -0.6, "segregation_on_the_coarser_mesh_eV": -0.068}}, {"height_ang": -5.89, "segregation_energy_eV": {"r2SCAN": 0.02}, "r2SCAN": {"without_the_guest": {"neighbours_ang": "1 Al at 2.879, 8 Al at 2.889, 3 Al at 2.902"}, "neighbours_ang": "1 Al at 2.833, 2 Al at 2.849, 4 Al at 2.864, 4 Al at 2.870, 1 Al at 2.876", "move_off_the_site_ang": 0.01, "bader_charge_e": -0.7, "segregation_on_the_coarser_mesh_eV": 0.015}}, {"height_ang": -8.27, "segregation_energy_eV": {"r2SCAN": -0.046}, "r2SCAN": {"without_the_guest": {"neighbours_ang": "3 Al at 2.883, 6 Al at 2.889, 3 Al at 2.899"}, "neighbours_ang": "2 Al at 2.840, 1 Al at 2.847, 5 Al at 2.863, 4 Al at 2.869", "move_off_the_site_ang": 0.02, "bader_charge_e": -0.7, "segregation_on_the_coarser_mesh_eV": -0.057}}, {"height_ang": -10.63, "role": "the reference", "stands_at_eV": 0.0, "r2SCAN": {"without_the_guest": {"neighbours_ang": "10 Al at 2.890, 2 Al at 2.895"}, "neighbours_ang": "3 Al at 2.853, 9 Al at 2.864", "move_off_the_site_ang": 0.01, "bader_charge_e": -0.7}}], "change_in_the_fault's_energy_for_each_percent_of_those_sites_mJ_per_m2": {"about": "It's an estimate for dilute guests spread at random, with no segregation. One part sums the energies on the 6 atomic planes of Sc nearest the fault, and is uncertain by about 1.5, from the reference alone. The other is from the fault's own stress, as each per cent changes the lattice by −0.038%, taken as alike along all axes.", "r2SCAN": -6.0, "its_parts": {"from_the_sites": -6.1, "from_the_lattice": 0.1}}, "relaxation_volume_at_the_reference_from_the_cell's_pressure_r2SCAN_ang3": -7.8, "clean_fault_r2SCAN": {"energy_mJ_per_m2": 604, "expansion_along_the_normal_ang": 0.19, "volume_for_each_site_ang3": 17.21}, "perfect_crystal_r2SCAN": {"space_group": "Pm-3m (221)", "unstrained_cell_to_which_the_indices_refer": {"a_ang": 4.086, "b_ang": 4.086, "c_ang": 4.086, "alpha": 90.0, "beta": 90.0, "gamma": 90.0}, "bulk_modulus_at_fixed_shape_and_sites_GPa": 94}, "structures_r2SCAN": {"about": "The atoms are those nearest the guest, in Å from it, with z along the fault's normal.", "cell_ang": [[8.668, -5.004, 0.0], [0.0, 10.009, 0.0], [-1.323, -0.764, 23.809]], "at_a_height_of_-1.25_ang": ["Ta 0.000 0.000 0.000", "Al 1.423 0.821 -2.181", "Al -1.468 0.818 -2.190", "Al -0.025 -1.680 -2.190", "Al 1.405 -2.469 0.232", "Al -1.436 2.451 0.232", "Al 2.848 0.008 0.269", "Al 1.431 2.463 0.269", "Al -1.418 -2.479 0.269", "Al -2.856 0.011 0.269", "Al 1.491 -0.773 2.525", "Al 0.076 1.678 2.525", "Sc -1.356 -0.783 2.725", "Sc 2.866 -1.683 -2.197", "Sc -0.024 3.323 -2.197", "Sc -2.913 -1.682 -2.187", "Al 0.074 -3.320 2.641", "Al -2.839 1.724 2.641", "Al 2.990 1.726 2.631", "Al 1.410 -0.849 -4.566", "Al -0.031 1.646 -4.566", "Al -1.464 -0.845 -4.564", "Al 4.298 0.823 -2.191", "Al 2.862 3.310 -2.191", "Al -2.918 3.305 -2.191", "Al 1.403 -4.180 -2.191", "Al 4.320 2.494 0.218", "Al -4.345 2.501 0.270", "Al -0.007 -5.013 0.270", "Al -2.803 -3.291 2.571"], "at_the_reference": ["Ta 0.000 0.000 0.000", "Al 0.001 -1.655 -2.324", "Al -1.433 0.829 -2.324", "Al 1.436 0.829 -2.323", "Al 1.426 -0.828 2.340", "Al -0.004 1.650 2.340", "Al 1.432 2.480 0.007", "Al 2.864 0.000 0.007", "Al -1.434 -0.828 2.336", "Al 1.432 -2.481 0.008", "Al -1.433 2.481 0.008", "Al -1.434 -2.481 0.008", "Al -2.866 -0.002 0.008", "Sc 2.889 1.668 2.351", "Sc -2.893 -1.670 -2.348", "Sc 2.896 -1.671 -2.347", "Sc 0.001 3.344 -2.347", "Sc -0.005 -3.345 2.351", "Sc -2.900 1.668 2.351", "Al 4.328 0.839 -2.341", "Al 2.891 3.328 -2.341", "Al 1.439 -4.166 -2.341", "Al -2.888 3.330 -2.341", "Al -1.440 -0.831 -4.707", "Al 1.448 -0.831 -4.710", "Al 0.005 1.669 -4.710", "Al -1.442 0.830 4.714", "Al -0.002 -1.664 4.714", "Al -1.445 4.166 2.359", "Al 2.886 -3.334 2.359"]}, "notes_on_the_results": {"doubts": ["The two farthest sites differ by 0.046 eV, or 9% of the largest energy near the fault, so the reference is that uncertain."]}, "run_times": ["r²SCAN relaxation of the perfect crystal, in VASP (4 atoms): 449 s on 16 vCPUs (AMD EPYC).", "a search of a boundary's structures on the learned potential PET-MAD (40 atoms): 44 s on 16 vCPUs (AMD EPYC).", "r²SCAN relaxation of a fault, with single points of it and of the perfect crystal, in VASP (40 atoms): 6,712 s on 32 vCPUs (AMD EPYC).", "a search of a guest's sites and forms on the learned potential PET-MAD (120 atoms): 49 s on 16 vCPUs (AMD EPYC).", "r²SCAN runs of the wide cell without a guest, in VASP, 2 runs (120 atoms): 4,886 to 8,049 s each on 32 vCPUs (AMD EPYC).", "r²SCAN relaxation and single point of a guest at one site, in VASP, 5 runs (120 atoms): 5,221 to 15,054 s each on 32 vCPUs (AMD EPYC, Intel Xeon).", "PBEsol search for the perfect crystal's volume, in VASP (4 atoms): 79 s on 16 vCPUs (AMD EPYC).", "PBEsol single points on r²SCAN's structures, in VASP, 3 runs (120 atoms): 3,385 to 4,598 s each on 32 vCPUs (AMD EPYC).", "RPBE search for the perfect crystal's volume, in VASP (4 atoms): 104 s on 16 vCPUs (AMD EPYC).", "RPBE single points on r²SCAN's structures, in VASP, 3 runs (120 atoms): 2,954 to 3,536 s each on 32 vCPUs (AMD EPYC, Intel Xeon)."]}